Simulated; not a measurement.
{"series": "Tensile strength of grain boundaries in Mo (bcc): symmetric tilt about [-111]", "what_changes": "the tilt angle, which is 0° on (110)", "about": "These values are gathered from the members' own records, and the series may have further members that aren't given here. A pair of members is compared in the methods that have both. The methods disagree on it if two put it in opposite orders, each by more than any stated margin, and it's otherwise too close to tell if one is within that margin. Signs are counted likewise. A percentage is null where the mean size is within the margin. Agreement between methods doesn't show that they're right.", "quantities": [{"quantity": "the ideal tensile strength, in GPa", "methods_and_checks": ["Plane-wave PAW DFT in VASP 6.6.1 (our patched build, which its runs name), at 0 K, without vibrations or spin–orbit coupling. A periodic bicrystal is stretched along its boundaries' normal, with its width held at the bulk's and no shear strain, and its atoms are relaxed at each step. The strength is the highest normal stress on that path. r²SCAN, PBEsol and RPBE each have a path of their own, on their own lattice and with their own random shaking. The cell is too small for a crack or a dislocation to start locally, so this is an ideal strength, far above a real one. In our tests, other shaking and a finer k-mesh changed 15 strengths of six boundaries by a median 2%, but one by over 10% (Cu with Bi), and moved Cu's stresses before the peak by up to 9% of its strength, and Al's by about 5%. Merely rerunning an Ir boundary that rearranges changed its strength by up to 12%. Doubling the cell's narrow side lowered the strength of Mo's Σ5 (310) by 11%, and made the Σ3 (111) of Mo and W give way sooner too, but didn't change that of NiAl's Σ5 (310). A second code, our DFT code, with the unstretched cell's height and shear relaxed, gave seven r²SCAN strengths from 5% lower to 0.5% higher. Ideal strengths of grain boundaries have no lab check, as real ones fail from flaws at far lower stresses."], "members": [{"member": "28°, Σ13 (431)[-111] symmetric tilt boundary", "r²SCAN": 29.6, "PBEsol": 31.1, "RPBE": 26.5}, {"member": "38°, Σ7 (321)[-111] symmetric tilt boundary", "r²SCAN": 24.6, "PBEsol": 26.1, "RPBE": 21.9}, {"member": "60°, Σ3 (112)[1-10] symmetric tilt boundary", "r²SCAN": 40.6, "PBEsol": 42.7, "RPBE": 36.7}], "agreement": {"margin": 2.1, "all methods": {"on_each_member's_sign": {"agree": 3, "disagree": 0}, "on_each_pair's_order": {"agree": 3, "disagree": 0}}, "PBEsol against r²SCAN": {"on_each_member's_sign": {"agree": 3, "disagree": 0}, "on_each_pair's_order": {"agree": 3, "disagree": 0}, "mean_difference": 1.7, "mean_absolute_difference_as_percent_of_the_mean_size": 5.4, "mean_absolute_difference_in_changes_between_members_as_percent_of_their_mean_size": 3.8}, "RPBE against r²SCAN": {"on_each_member's_sign": {"agree": 3, "disagree": 0}, "on_each_pair's_order": {"agree": 3, "disagree": 0}, "mean_difference": -3.23, "mean_absolute_difference_as_percent_of_the_mean_size": 10.2, "mean_absolute_difference_in_changes_between_members_as_percent_of_their_mean_size": 7.5}}}, {"quantity": "its change from that of the perfect crystal, or of the weaker grain where they differ, in per cent", "methods_and_checks": ["Plane-wave PAW DFT in VASP 6.6.1 (our patched build, which its runs name), at 0 K, without vibrations or spin–orbit coupling. A periodic bicrystal is stretched along its boundaries' normal, with its width held at the bulk's and no shear strain, and its atoms are relaxed at each step. The strength is the highest normal stress on that path. r²SCAN, PBEsol and RPBE each have a path of their own, on their own lattice and with their own random shaking. The cell is too small for a crack or a dislocation to start locally, so this is an ideal strength, far above a real one. In our tests, other shaking and a finer k-mesh changed 15 strengths of six boundaries by a median 2%, but one by over 10% (Cu with Bi), and moved Cu's stresses before the peak by up to 9% of its strength, and Al's by about 5%. Merely rerunning an Ir boundary that rearranges changed its strength by up to 12%. Doubling the cell's narrow side lowered the strength of Mo's Σ5 (310) by 11%, and made the Σ3 (111) of Mo and W give way sooner too, but didn't change that of NiAl's Σ5 (310). A second code, our DFT code, with the unstretched cell's height and shear relaxed, gave seven r²SCAN strengths from 5% lower to 0.5% higher. Ideal strengths of grain boundaries have no lab check, as real ones fail from flaws at far lower stresses."], "members": [{"member": "28°, Σ13 (431)[-111] symmetric tilt boundary", "r²SCAN": -34.0, "PBEsol": -32.0, "RPBE": -33.8}, {"member": "38°, Σ7 (321)[-111] symmetric tilt boundary", "r²SCAN": -44.9, "PBEsol": -42.6, "RPBE": -44.9}, {"member": "60°, Σ3 (112)[1-10] symmetric tilt boundary", "r²SCAN": -8.4, "PBEsol": -6.0, "RPBE": -7.5}], "agreement": {"margin": 10.0, "all methods": {"on_each_member's_sign": {"agree": 2, "disagree": 0, "too_close_to_tell": 1}, "on_each_pair's_order": {"agree": 3, "disagree": 0}}, "PBEsol against r²SCAN": {"on_each_member's_sign": {"agree": 2, "disagree": 0, "too_close_to_tell": 1}, "on_each_pair's_order": {"agree": 3, "disagree": 0}, "mean_difference": 2.23, "mean_absolute_difference_as_percent_of_the_mean_size": 7.7, "mean_absolute_difference_in_changes_between_members_as_percent_of_their_mean_size": 1.1}, "RPBE against r²SCAN": {"on_each_member's_sign": {"agree": 2, "disagree": 0, "too_close_to_tell": 1}, "on_each_pair's_order": {"agree": 3, "disagree": 0}, "mean_difference": 0.367, "mean_absolute_difference_as_percent_of_the_mean_size": 1.3, "mean_absolute_difference_in_changes_between_members_as_percent_of_their_mean_size": 2.5}}}]}